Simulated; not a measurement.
{"series": "Guests at the Σ5 (310)[001] symmetric tilt boundary of Cu (fcc)", "what_changes": "the guest", "about": "These values are gathered from the members' own records, and the series may have further members that aren't given here. A pair of members is compared in the methods that have both. The methods disagree on it if two put it in opposite orders, each by more than any stated margin, and it's otherwise too close to tell if one is within that margin. Signs are counted likewise. A percentage is null where the mean size is within the margin. Agreement between methods doesn't show that they're right.", "quantities": [{"quantity": "segregation energy, in eV: the guest's lowest form at the boundary less its lowest in the bulk, so negative where it's bound", "methods_and_checks": [{"for": ["H", "Li", "Be", "B", "C", "N", "O", "F", "Na", "Mg", "Al", "Si", "P", "S", "Cl", "Ar", "Ca", "Sc", "Ti", "V", "Ni", "Zn", "Ga", "Ge", "As", "Se", "Br", "Y", "Zr", "Nb", "Mo", "Ru", "Rh", "Pd", "Ag", "In", "Sb", "Te", "La", "Hf", "Ta", "W", "Re", "Pt", "Au", "Pb", "Bi"], "about": "r²SCAN relaxations, from a learned potential's search, with the other methods as single points on those structures, scaled to their own lattices. They're at 0 K, with one guest in a small periodic cell. In our tests on 14 cases in metals, twice the area moved the lowest segregation energy by 0.04 eV on average (6% of the mean size, and at most 0.20 eV), and the change in the work of separation by 0.05 eV on average (5% of the mean size, and at most 0.39 eV). Harder searches on other potentials found a form over 0.05 eV lower, in the bulk or at the boundary, in none of 40 random cases, and on the faces in 1 of 40. This sort missed its lab check, of segregation energies in metals. Differences between guests' enthalpies in one metal were off by 0.43 eV, or 139% of their measured size. The median of three of our higher-energy boundaries stood for a polycrystal. Ours is the lowest site's energy at 0 K, while a measurement is made hot, and averages over many sites."}, {"for": ["Cr", "Mn", "Fe", "Co"], "about": "r²SCAN relaxations, from a learned potential's search, with the other methods as single points on those structures, scaled to their own lattices. They're at 0 K, with one guest in a small periodic cell. In our tests on 14 cases in metals, twice the area moved the lowest segregation energy by 0.04 eV on average (6% of the mean size, and at most 0.20 eV), and the change in the work of separation by 0.05 eV on average (5% of the mean size, and at most 0.39 eV). Harder searches on other potentials found a form over 0.05 eV lower, in the bulk or at the boundary, in none of 40 random cases, and on the faces in 1 of 40. This sort missed its lab check, of segregation energies in metals. Differences between guests' enthalpies in one metal were off by 0.43 eV, or 139% of their measured size. The median of three of our higher-energy boundaries stood for a polycrystal. Ours is the lowest site's energy at 0 K, while a measurement is made hot, and averages over many sites."}], "members": [{"member": "H", "r²SCAN": -0.23, "PBEsol": -0.21, "RPBE": -0.19}, {"member": "Li", "r²SCAN": -0.47, "PBEsol": -0.44, "RPBE": -0.4}, {"member": "Be", "r²SCAN": -0.51, "PBEsol": -0.54, "RPBE": -0.51}, {"member": "B", "r²SCAN": -1.65, "PBEsol": -1.72, "RPBE": -1.3}, {"member": "C", "r²SCAN": -0.96, "PBEsol": -0.95, "RPBE": -0.72}, {"member": "N", "r²SCAN": -0.92, "PBEsol": -0.88, "RPBE": -0.7}, {"member": "O", "r²SCAN": -1.06, "PBEsol": -1.04, "RPBE": -0.88}, {"member": "F", "r²SCAN": -1.1, "PBEsol": -1.02, "RPBE": -0.94}, {"member": "Na", "r²SCAN": -1.32, "PBEsol": -1.3, "RPBE": -1.2}, {"member": "Mg", "r²SCAN": -0.93, "PBEsol": -0.96, "RPBE": -0.79}, {"member": "Al", "r²SCAN": -0.19, "PBEsol": -0.25, "RPBE": -0.1}, {"member": "Si", "r²SCAN": -0.35, "PBEsol": -0.34, "RPBE": -0.31}, {"member": "P", "r²SCAN": -0.76, "PBEsol": -0.71, "RPBE": -0.65}, {"member": "S", "r²SCAN": -1.03, "PBEsol": -0.93, "RPBE": -0.85}, {"member": "Cl", "r²SCAN": -1.25, "PBEsol": -1.1, "RPBE": -1.06}, {"member": "Ar", "r²SCAN": -1.7, "PBEsol": -1.62, "RPBE": -1.54}, {"member": "Ca", "r²SCAN": -2.08, "PBEsol": -2.05, "RPBE": -1.85}, {"member": "Sc", "r²SCAN": -1.44, "PBEsol": -1.42, "RPBE": -1.22}, {"member": "Ti", "r²SCAN": -0.82, "PBEsol": -0.8, "RPBE": -0.65}, {"member": "V", "r²SCAN": -0.65, "PBEsol": -0.52, "RPBE": -0.46}, {"member": "Cr", "r²SCAN": -0.65, "RPBE": -0.46}, {"member": "Mn", "r²SCAN": -0.56, "PBEsol": -0.39, "RPBE": -0.37}, {"member": "Fe", "r²SCAN": -0.27, "PBEsol": -0.11, "RPBE": -0.11}, {"member": "Co", "r²SCAN": -0.1}, {"member": "Ni", "r²SCAN": 0.0, "PBEsol": 0.0, "RPBE": 0.0}, {"member": "Zn", "r²SCAN": -0.18, "PBEsol": -0.19, "RPBE": -0.17}, {"member": "Ga", "r²SCAN": -0.19, "PBEsol": -0.21, "RPBE": -0.17}, {"member": "Ge", "r²SCAN": -0.39, "PBEsol": -0.38, "RPBE": -0.33}, {"member": "As", "r²SCAN": -0.65, "PBEsol": -0.6, "RPBE": -0.52}, {"member": "Se", "r²SCAN": -0.92, "PBEsol": -0.81, "RPBE": -0.73}, {"member": "Br", "r²SCAN": -1.24, "PBEsol": -1.07, "RPBE": -1.03}, {"member": "Y", "r²SCAN": -2.26, "PBEsol": -2.24, "RPBE": -1.95}, {"member": "Zr", "r²SCAN": -1.71, "PBEsol": -1.69, "RPBE": -1.4}, {"member": "Nb", "r²SCAN": -1.22, "PBEsol": -1.2, "RPBE": -0.93}, {"member": "Mo", "r²SCAN": -0.82, "PBEsol": -0.78, "RPBE": -0.54}, {"member": "Ru", "r²SCAN": -0.28, "PBEsol": -0.24, "RPBE": -0.08}, {"member": "Rh", "r²SCAN": -0.26, "PBEsol": -0.26, "RPBE": -0.12}, {"member": "Pd", "r²SCAN": -0.47, "PBEsol": -0.46, "RPBE": -0.34}, {"member": "Ag", "r²SCAN": -0.79, "PBEsol": -0.77}, {"member": "In", "r²SCAN": -1.05, "PBEsol": -1.07, "RPBE": -0.89}, {"member": "Sb", "r²SCAN": -1.0, "PBEsol": -1.03, "RPBE": -0.83}, {"member": "Te", "r²SCAN": -1.16, "PBEsol": -1.18, "RPBE": -0.98}, {"member": "La", "r²SCAN": -2.64, "PBEsol": -2.62, "RPBE": -2.33}, {"member": "Hf", "r²SCAN": -1.52, "PBEsol": -1.52, "RPBE": -1.25}, {"member": "Ta", "r²SCAN": -1.1, "PBEsol": -1.1, "RPBE": -0.82}, {"member": "W", "r²SCAN": -0.72, "PBEsol": -0.72, "RPBE": -0.45}, {"member": "Re", "r²SCAN": -0.39, "PBEsol": -0.4, "RPBE": -0.15}, {"member": "Pt", "r²SCAN": -0.37, "PBEsol": -0.38, "RPBE": -0.2}, {"member": "Au", "r²SCAN": -0.68, "PBEsol": -0.68, "RPBE": -0.52}, {"member": "Pb", "r²SCAN": -1.39, "PBEsol": -1.42, "RPBE": -1.22}, {"member": "Bi", "r²SCAN": -1.56, "PBEsol": -1.6, "RPBE": -1.36}]}, {"quantity": "change in the ideal work of separation, in eV for each guest, when the boundary is parted into two free faces, with the guest in its lowest form on or just under either face", "methods_and_checks": [{"for": ["H", "Li", "Be", "B", "C", "N", "O", "F", "Na", "Mg", "Al", "Si", "P", "S", "Cl", "Ar", "Ca", "Sc", "Ti", "V", "Ni", "Zn", "Ga", "Ge", "As", "Se", "Br", "Y", "Zr", "Nb", "Mo", "Ru", "Rh", "Pd", "Ag", "In", "Sb", "Te", "La", "Hf", "Ta", "W", "Re", "Pt", "Au", "Pb", "Bi"], "about": "r²SCAN relaxations, from a learned potential's search, with the other methods as single points on those structures, scaled to their own lattices. They're at 0 K, with one guest in a small periodic cell. In our tests on 14 cases in metals, twice the area moved the lowest segregation energy by 0.04 eV on average (6% of the mean size, and at most 0.20 eV), and the change in the work of separation by 0.05 eV on average (5% of the mean size, and at most 0.39 eV). Harder searches on other potentials found a form over 0.05 eV lower, in the bulk or at the boundary, in none of 40 random cases, and on the faces in 1 of 40. This sort passed its lab check, of the sign of a guest's effect on cohesion in metals. Most of those measurements are loose, and the size of the change is unchecked."}, {"for": ["Cr", "Mn", "Fe", "Co"], "about": "r²SCAN relaxations, from a learned potential's search, with the other methods as single points on those structures, scaled to their own lattices. They're at 0 K, with one guest in a small periodic cell. In our tests on 14 cases in metals, twice the area moved the lowest segregation energy by 0.04 eV on average (6% of the mean size, and at most 0.20 eV), and the change in the work of separation by 0.05 eV on average (5% of the mean size, and at most 0.39 eV). Harder searches on other potentials found a form over 0.05 eV lower, in the bulk or at the boundary, in none of 40 random cases, and on the faces in 1 of 40. This sort passed its lab check, of the sign of a guest's effect on cohesion in metals. Most of those measurements are loose, and the size of the change is unchecked."}], "members": [{"member": "H", "PBEsol": -0.43, "RPBE": -0.4}, {"member": "Li", "r²SCAN": -0.6, "PBEsol": -0.65, "RPBE": -0.31}, {"member": "Be", "r²SCAN": 0.46, "PBEsol": 0.48, "RPBE": 0.46}, {"member": "B", "r²SCAN": 0.55, "PBEsol": 0.63, "RPBE": 0.57}, {"member": "C", "r²SCAN": 0.02, "PBEsol": 0.02, "RPBE": -0.02}, {"member": "N", "r²SCAN": -0.51, "PBEsol": -0.58, "RPBE": -0.54}, {"member": "O", "r²SCAN": -1.12, "PBEsol": -1.25, "RPBE": -1.1}, {"member": "F", "r²SCAN": -1.67, "PBEsol": -1.81, "RPBE": -1.6}, {"member": "Na", "r²SCAN": -1.46, "PBEsol": -1.58, "RPBE": -1.14}, {"member": "Mg", "r²SCAN": 0.01, "PBEsol": -0.03, "RPBE": 0.25}, {"member": "Al", "r²SCAN": 0.13, "PBEsol": 0.15, "RPBE": 0.14}, {"member": "Si", "r²SCAN": -0.12, "PBEsol": -0.05, "RPBE": 0.01}, {"member": "P", "r²SCAN": -0.87, "PBEsol": -0.75, "RPBE": -0.7}, {"member": "S", "r²SCAN": -1.69, "PBEsol": -1.55, "RPBE": -1.55}, {"member": "Cl", "r²SCAN": -2.99, "PBEsol": -2.9, "RPBE": -2.74}, {"member": "Ar", "r²SCAN": -4.35, "PBEsol": -4.23, "RPBE": -4.19}, {"member": "Ca", "r²SCAN": -0.96, "PBEsol": -0.97, "RPBE": -0.54}, {"member": "Sc", "r²SCAN": 0.73, "PBEsol": 0.73, "RPBE": 0.81}, {"member": "Ti", "r²SCAN": 0.62, "PBEsol": 0.6, "RPBE": 0.44}, {"member": "V", "r²SCAN": 0.51, "PBEsol": 0.31, "RPBE": 0.3}, {"member": "Cr", "r²SCAN": 0.45}, {"member": "Mn", "r²SCAN": 0.37}, {"member": "Fe", "r²SCAN": 0.18, "PBEsol": 0.0, "RPBE": 0.01}, {"member": "Co", "r²SCAN": 0.11}, {"member": "Ni", "r²SCAN": -0.01, "PBEsol": -0.01, "RPBE": -0.01}, {"member": "Zn", "r²SCAN": -0.16, "PBEsol": -0.17, "RPBE": -0.12}, {"member": "Ga", "r²SCAN": -0.3, "PBEsol": -0.28, "RPBE": -0.2}, {"member": "Ge", "r²SCAN": -0.6, "RPBE": -0.44}, {"member": "As", "r²SCAN": -1.2, "PBEsol": -1.09, "RPBE": -0.96}, {"member": "Se", "r²SCAN": -1.97, "PBEsol": -1.82, "RPBE": -1.63}, {"member": "Br", "r²SCAN": -3.37, "PBEsol": -3.14, "RPBE": -3.02}, {"member": "Y", "r²SCAN": 0.25, "PBEsol": 0.29, "RPBE": 0.58}, {"member": "Zr", "r²SCAN": 1.12, "PBEsol": 1.16, "RPBE": 1.19}, {"member": "Nb", "r²SCAN": 0.84, "PBEsol": 0.83, "RPBE": 0.57}, {"member": "Mo", "r²SCAN": 0.43, "PBEsol": 0.4, "RPBE": 0.18}, {"member": "Ru", "r²SCAN": 0.21, "PBEsol": 0.18, "RPBE": 0.01}, {"member": "Rh", "r²SCAN": 0.29, "PBEsol": 0.29, "RPBE": 0.15}, {"member": "Pd", "r²SCAN": 0.35, "PBEsol": 0.38, "RPBE": 0.29}, {"member": "Ag", "r²SCAN": -0.06, "PBEsol": -0.01, "RPBE": -0.1}, {"member": "In", "r²SCAN": -0.28, "PBEsol": -0.25, "RPBE": -0.21}, {"member": "Sb", "r²SCAN": -1.36, "PBEsol": -1.14, "RPBE": -1.03}, {"member": "Te", "r²SCAN": -2.29, "PBEsol": -1.96, "RPBE": -1.81}, {"member": "La", "r²SCAN": -1.03, "PBEsol": -0.85, "RPBE": -0.42}, {"member": "Hf", "r²SCAN": 1.23, "PBEsol": 1.24, "RPBE": 1.25}, {"member": "Ta", "r²SCAN": 0.76, "PBEsol": 0.77}, {"member": "W", "r²SCAN": 0.32, "PBEsol": 0.33, "RPBE": 0.08}, {"member": "Re", "r²SCAN": 0.08, "PBEsol": 0.1, "RPBE": -0.12}, {"member": "Pt", "r²SCAN": 0.28, "PBEsol": 0.31, "RPBE": 0.16}, {"member": "Au", "r²SCAN": 0.03, "PBEsol": 0.13, "RPBE": -0.06}, {"member": "Pb", "r²SCAN": -1.28, "PBEsol": -1.17, "RPBE": -1.05}, {"member": "Bi", "r²SCAN": -1.71, "PBEsol": -1.47, "RPBE": -1.27}]}]}